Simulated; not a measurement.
{"material": "P2₁3 CoSi(100) on P-3m1 SrZn₂As₂(0001)", "family": "metals on semiconductors and insulators", "design": {"substrate": "SrZn2As2", "film": "CoSi", "fit": 1}, "method": "One abrupt interface between two stoichiometric slabs in vacuum, at 0 K, with the film strained to the substrate. Indices are on the axes of each space group's standard setting. Each crystal was relaxed beforehand in r²SCAN+rVV10 in VASP. The learned potential PET-MAD ranked its faces and endings, and with D3 chose the arrangement, and but for magnetic metals and some other magnets set the film's thinning and inner displacements and each slab's far face, which DFT holds as they are. r²SCAN+rVV10 in our DFT code (PAW, 480 eV, dipole correction) relaxed up to 6 Å on each side of the interface, and the same atoms of each slab alone, for up to three pairs of endings. The values are those of the pair with the highest work of separation less the cost of its two cuts, which is the potential's less what the bare slabs gain in DFT. Band edges are those of the unstrained bulk crystals in HSE06, plus any spin–orbit shift from r²SCAN in VASP, lined up by the atoms' potentials in each slab's middle, and followed to the interface along any field there.", "check_against_measurements": {"summary": "The barriers were compared with published measurements on 249 pairs, whatever face was measured and with a pair's two barriers related by its measured gap, and were 0.45 eV off for electrons and 0.53 for holes (root mean square), with the largest misses on wide gaps. Their differences between two substrates under one metal beat predicting none, though for electrons only narrowly without the gaps of over 5 eV, but those between two metals on one substrate didn't: they were 0.44 eV off against 0.38, though 70% of those measured at 0.2 eV or more had the right sign. The works were compared with those of 62 pairs, mostly from liquid drops on ceramics or glass and then raised by 28% (the median by which the solid metals' calculated surface energies exceed their liquids' measured surface tensions), and were 0.76 J/m² too high on average, most of all on nitrides, SiC and diamond, and their differences were worse than predicting none (1.04 against 0.54 J/m²). The dipole is unchecked. Where two metals' barriers were calculated to differ by 0.65 eV or more, the measured difference was typically a third of that, so a ranking of metals is the calculation's, and may not hold in real contacts. The 25 electron barriers that were calculated at 0.6 eV or less, with 1.5 eV or more for holes, were 0.5 eV too low on average. About a fifth of the library was added after this comparison: most of its magnets, ordered alloys and semimetals, every crystal of over 24 atoms, and those with Pr, Nd or a noble gas. Eleven electron barriers with those metals, seven of them Cr's, were then 0.77 eV off, or 0.43 without Cr on BN, which was 2.2 eV too low. Three more were stopped unfinished.", "properties": {"electron barrier": {"bar": "missed, with an error in a change of substrate of 0.63 eV, against a bar of 0.40 and 1.31 for predicting no change", "least_change_taken_as_resolved": "0.65 eV"}, "hole barrier": {"bar": "missed, with an error in a change of substrate of 0.80 eV, against a bar of 0.40 and 1.71 for predicting no change", "least_change_taken_as_resolved": "0.8 eV"}}, "failed": {"a barrier's change between two metals on one substrate": "an error of 0.44 eV, against a bar of 0.40 and 0.38 for predicting no change", "work of separation": "an error in a change of 1.04 J/m², against a bar of 0.45 and 0.54 for predicting no change"}}, "known_limit": "Against measurements of liquid metals on crystals with a gap, this method's works of separation did worse than predicting no change. They are those of ideal, clean faces, and can be many times the measured ones, above all on diamond, SiC and nitrides.", "warnings": ["Nothing tests how far the two crystals would react in time, or whether this interface could be grown. Other faces, endings or oxygen contents can give very different values."], "substrate": {"formula": "SrZn2As2", "space_group": "P-3m1", "lattice_lengths_A": [4.202, 4.202, 7.247], "face": "(0001)", "cells_in_the_ending": 1, "outer_planes_before_relaxing": "Zn, As at 0.7 Å, Sr at 2.7 Å", "on_the_relaxed_bare_face": "each element's outermost atom lies at a depth of 0.0 Å for Zn, 0.3 Å for As and 2.5 Å for Sr", "hse06_gap_eV": 1.09, "r2scan_rvv10_gap_without_spin_orbit_coupling_eV": 0.73, "spin_orbit_coupling_included": true, "bare_ionisation_energy_eV": 4.71, "bare_electron_affinity_eV": 3.63}, "film": {"formula": "CoSi", "space_group": "P2_13", "lattice_lengths_A": [4.376, 4.376, 4.376], "face": "(100)", "cells_in_the_ending": 1, "outer_planes_before_relaxing": "CoSi, CoSi at 0.9 Å, CoSi at 2.2 Å", "on_the_relaxed_bare_face": "each element's outermost atom lies at a depth of 0.0 Å for Si and 0.0 Å for Co", "note": "The lattice lengths are the unstrained crystal's, and the bare levels the strained film's.", "bare_work_function_eV": 4.64}, "fit": "5 cells of CoSi(100) on 6 of SrZn₂As₂(0001), with [010] along [11-20], in 91.8 Å² and 240 atoms; the film is strained by −0.2% and −4.0% in the plane and +1.9% along its normal", "values": {"electron_barrier_eV": 0.66, "hole_barrier_eV": 0.42, "work_of_separation_J_per_m2": 1.57, "shortest_distance_across_A": 2.38, "interface_dipole_eV": 0.35}, "standard_errors": {}, "definitions": {"electron_barrier_eV": "The substrate's conduction edge less the Fermi level.", "hole_barrier_eV": "The Fermi level less the substrate's valence edge.", "work_of_separation_J_per_m2": "The energy to part the interface into two relaxed slabs, with the film still strained.", "shortest_distance_across_A": "The shortest distance between an atom of the substrate and one of the film.", "interface_dipole_eV": "How far joining raises the film's levels against the substrate's, from where a common vacuum level puts them."}, "search": ["the learned potential PET-MAD, with D3's dispersion, relaxed 32 placings, and has a work of separation of 1.69 J/m² for this one", "SrZn₂As₂ ends, before relaxing and in one cell of its face, in Zn, As at 0.7 Å, Sr at 2.7 Å", "CoSi ends, before relaxing and in one cell of its face, in CoSi, CoSi at 0.9 Å, CoSi at 2.2 Å", "CoSi is chiral, and the search may have laid it in either hand"], "other_endings": [], "bonding": "shortest distance across 2.38 Å (Co–Zn, the film's atom first); contacts within 1.17 times their covalent radii and 0.7 Å of both atoms' shortest: Co–Zn 10.9 per nm² at 2.38–2.70 Å, Co–As 5.4 per nm² at 2.47–2.80 Å, Si–Zn 6.5 per nm² at 2.48–2.71 Å, Si–As 1.1 per nm² at 2.62 Å", "structure": {"cell_A": [[4.202, 0.0, 0.0], [0.0, 21.835, 0.0], [0.0, 0.0, 53.76]], "symbols": "Zn As Sr As Zn Zn As Sr As Zn Zn As Sr As Zn Zn As Sr As Zn Zn As Sr As Zn Zn As Sr As Zn Zn As Sr As Zn Zn As Sr As Zn Zn As Sr As Zn Zn As Sr As Zn Zn As Sr As Zn Zn As Sr As Zn Zn As Sr As Zn Zn As Sr As Zn Zn As Sr As Zn Zn As Sr As Zn Zn As Sr As Zn Zn As Sr As Zn Zn As Sr As Zn Zn As Sr As Zn Zn As Sr As Zn Zn As Sr As Zn Zn As Sr As Zn Zn As Sr As Zn Co Si Si Co Co Si Si Co Co Si Si Co Co Si Si Co Co Si Si Co Co Si Si Co Co Si Si Co Co Si Si Co Co Si Si Co Co Si Si Co Co Si Si Co Co Si Si Co Co Si Si Co Co Si Si Co Co Si Si Co Co Si Si Co Co Si Si Co Co Si Si Co Co Si Si Co Co Si Si Co Co Si Si Co Co Si Si Co Co Si Si Co Co Si Si Co Co Si Si Co Co Si Si Co Co Si Si Co Co Si Si Co Co Si Si Co Co Si Si Co", "substrate_atoms": 120, "positions_from_the_learned_potential_A": [[2.1, 1.21, 6.63], [4.2, 2.43, 6.97], [0.0, 0.0, 9.08], [2.1, 1.21, 11.05], [-0.0, 2.43, 11.77], [2.1, 1.21, 13.64], [-0.0, 2.43, 14.36], [0.0, 0.0, 16.33], [2.1, 1.21, 18.3], [-0.0, 2.43, 19.02], [2.1, 1.21, 20.89], [-0.0, 2.43, 21.61], [0.0, 0.0, 23.58], [2.1, 1.21, 25.54], [-0.0, 2.43, 26.26], [2.1, 1.21, 28.13], [0.02, 2.44, 28.77], [0.08, 21.83, 30.58], [2.24, 1.31, 32.18], [0.18, 2.13, 33.18], [4.2, 4.85, 6.63], [2.1, 6.06, 6.97], [2.1, 3.64, 9.08], [4.2, 4.85, 11.05], [2.1, 6.07, 11.77], [4.2, 4.85, 13.64], [2.1, 6.07, 14.36], [2.1, 3.64, 16.33], [4.2, 4.85, 18.3], [2.1, 6.07, 19.02], [4.2, 4.85, 20.89], [2.1, 6.07, 21.61], [2.1, 3.64, 23.58], [4.2, 4.85, 25.54], [2.1, 6.07, 26.26], [4.2, 4.85, 28.13], [2.07, 6.1, 28.83], [2.17, 3.71, 30.61], [0.13, 4.57, 32.76], [2.2, 5.35, 33.69], [2.1, 8.49, 6.63], [4.2, 9.7, 6.97], [0.0, 7.28, 9.08], [2.1, 8.49, 11.05], [-0.0, 9.7, 11.77], [2.1, 8.49, 13.64], [-0.0, 9.7, 14.36], [4.2, 7.28, 16.33], [2.1, 8.49, 18.3], [-0.0, 9.7, 19.02], [2.1, 8.49, 20.89], [-0.0, 9.7, 21.61], [4.2, 7.28, 23.58], [2.1, 8.49, 25.54], [-0.0, 9.7, 26.26], [2.1, 8.49, 28.13], [4.2, 9.69, 28.91], [4.07, 7.17, 30.91], [1.82, 8.2, 32.96], [3.88, 9.4, 33.65], [4.2, 12.13, 6.63], [2.1, 13.34, 6.97], [2.1, 10.92, 9.08], [4.2, 12.13, 11.05], [2.1, 13.34, 11.77], [4.2, 12.13, 13.64], [2.1, 13.34, 14.36], [2.1, 10.92, 16.33], [4.2, 12.13, 18.3], [2.1, 13.34, 19.02], [4.2, 12.13, 20.89], [2.1, 13.34, 21.61], [2.1, 10.92, 23.58], [4.2, 12.13, 25.54], [2.1, 13.34, 26.26], [4.2, 12.13, 28.13], [2.07, 13.34, 28.92], [2.1, 10.83, 30.96], [0.06, 12.02, 32.99], [2.27, 13.45, 33.65], [2.1, 15.77, 6.63], [4.2, 16.98, 6.97], [0.0, 14.56, 9.08], [2.1, 15.77, 11.05], [4.2, 16.98, 11.77], [2.1, 15.77, 13.64], [4.2, 16.98, 14.36], [4.2, 14.56, 16.33], [2.1, 15.77, 18.3], [4.2, 16.98, 19.02], [2.1, 15.77, 20.89], [4.2, 16.98, 21.61], [4.2, 14.56, 23.58], [2.1, 15.77, 25.54], [4.2, 16.98, 26.26], [2.1, 15.77, 28.13], [4.19, 16.98, 28.92], [4.09, 14.55, 30.96], [1.77, 15.97, 33.03], [3.75, 17.48, 33.64], [4.2, 19.41, 6.63], [2.1, 20.62, 6.97], [2.1, 18.2, 9.08], [4.2, 19.41, 11.05], [2.1, 20.62, 11.77], [4.2, 19.41, 13.64], [2.1, 20.62, 14.36], [2.1, 18.2, 16.33], [4.2, 19.41, 18.3], [2.1, 20.62, 19.02], [4.2, 19.41, 20.89], [2.1, 20.62, 21.61], [2.1, 18.2, 23.58], [4.2, 19.41, 25.54], [2.1, 20.62, 26.26], [4.2, 19.41, 28.13], [2.13, 20.59, 28.8], [2.08, 18.29, 30.88], [0.08, 19.76, 32.94], [2.24, 21.14, 33.31], [1.81, 14.4, 47.06], [3.92, 13.57, 47.13], [1.77, 12.22, 46.5], [3.9, 15.72, 46.22], [3.03, 13.48, 44.94], [0.96, 14.36, 44.95], [3.05, 15.72, 44.12], [0.92, 12.23, 44.04], [1.79, 14.41, 42.76], [3.85, 13.53, 42.72], [1.75, 12.19, 41.91], [3.89, 15.67, 41.85], [3.03, 13.48, 40.55], [0.96, 14.37, 40.5], [3.07, 15.71, 39.7], [0.93, 12.22, 39.65], [1.81, 14.4, 38.38], [3.87, 13.52, 38.31], [1.76, 12.18, 37.49], [3.91, 15.65, 37.49], [3.02, 13.5, 36.19], [0.95, 14.34, 36.03], [3.04, 15.63, 35.31], [0.91, 12.21, 35.27], [1.81, 10.03, 47.06], [3.92, 9.2, 47.13], [1.77, 7.85, 46.5], [3.9, 11.35, 46.22], [3.03, 9.12, 44.94], [0.96, 10.0, 44.95], [3.05, 11.35, 44.12], [0.92, 7.87, 44.04], [1.79, 10.04, 42.76], [3.85, 9.17, 42.72], [1.75, 7.82, 41.91], [3.89, 11.3, 41.85], [3.03, 9.12, 40.55], [0.96, 10.0, 40.5], [3.07, 11.35, 39.7], [0.93, 7.86, 39.63], [1.81, 10.05, 38.37], [3.88, 9.18, 38.3], [1.78, 7.84, 37.46], [3.91, 11.31, 37.46], [3.06, 9.2, 36.17], [1.0, 10.05, 36.02], [3.01, 11.36, 35.27], [0.97, 7.89, 35.24], [1.81, 5.66, 47.06], [3.92, 4.83, 47.13], [1.77, 3.49, 46.5], [3.9, 6.98, 46.22], [3.03, 4.75, 44.94], [0.96, 5.63, 44.95], [3.05, 6.98, 44.12], [0.92, 3.5, 44.04], [1.79, 5.68, 42.76], [3.85, 4.8, 42.72], [1.75, 3.45, 41.91], [3.89, 6.93, 41.85], [3.03, 4.75, 40.55], [0.96, 5.63, 40.5], [3.07, 6.98, 39.69], [0.91, 3.49, 39.61], [1.79, 5.69, 38.34], [3.85, 4.8, 38.27], [1.71, 3.45, 37.42], [3.91, 6.97, 37.45], [2.96, 4.82, 36.14], [0.91, 5.69, 36.0], [3.08, 7.07, 35.28], [0.78, 3.53, 35.14], [1.81, 1.29, 47.06], [3.92, 0.47, 47.13], [1.77, 20.96, 46.5], [3.9, 2.62, 46.22], [3.03, 0.38, 44.94], [0.96, 1.26, 44.95], [3.05, 2.61, 44.12], [0.92, 20.97, 44.04], [1.79, 1.31, 42.76], [3.85, 0.43, 42.72], [1.75, 20.92, 41.91], [3.89, 2.57, 41.85], [3.03, 0.38, 40.55], [0.96, 1.27, 40.5], [3.06, 2.61, 39.67], [0.92, 20.96, 39.63], [1.78, 1.32, 38.33], [3.85, 0.43, 38.25], [1.72, 20.9, 37.45], [3.87, 2.56, 37.37], [2.96, 0.37, 36.12], [0.87, 1.25, 35.81], [2.89, 2.61, 35.26], [0.86, 20.79, 35.23], [1.81, 18.76, 47.06], [3.92, 17.93, 47.13], [1.77, 16.59, 46.5], [3.9, 20.09, 46.22], [3.03, 17.85, 44.94], [0.96, 18.73, 44.95], [3.05, 20.08, 44.12], [0.92, 16.6, 44.04], [1.79, 18.78, 42.76], [3.85, 17.9, 42.72], [1.75, 16.56, 41.91], [3.89, 20.04, 41.85], [3.03, 17.85, 40.55], [0.96, 18.74, 40.5], [3.06, 20.09, 39.69], [0.94, 16.59, 39.65], [1.8, 18.76, 38.37], [3.87, 17.88, 38.31], [1.77, 16.52, 37.5], [3.89, 20.01, 37.45], [3.04, 17.81, 36.19], [0.97, 18.66, 36.01], [2.97, 19.96, 35.34], [0.93, 16.47, 35.3]], "relaxed_positions_A": [[2.1, 1.21, 6.63], [4.2, 2.43, 6.97], [0.0, 0.0, 9.08], [2.1, 1.21, 11.05], [0.0, 2.43, 11.77], [2.1, 1.21, 13.64], [0.0, 2.43, 14.36], [0.0, 0.0, 16.33], [2.1, 1.21, 18.3], [0.0, 2.43, 19.02], [2.1, 1.21, 20.89], [0.0, 2.43, 21.61], [0.0, 0.0, 23.58], [2.1, 1.21, 25.54], [0.0, 2.43, 26.26], [2.1, 1.21, 28.13], [0.02, 2.43, 28.76], [0.05, 21.85, 30.62], [2.2, 1.32, 32.28], [0.12, 2.22, 33.15], [4.2, 4.85, 6.63], [2.1, 6.06, 6.97], [2.1, 3.64, 9.08], [4.2, 4.85, 11.05], [2.1, 6.07, 11.77], [4.2, 4.85, 13.64], [2.1, 6.07, 14.36], [2.1, 3.64, 16.33], [4.2, 4.85, 18.3], [2.1, 6.07, 19.02], [4.2, 4.85, 20.89], [2.1, 6.07, 21.61], [2.1, 3.64, 23.58], [4.2, 4.85, 25.54], [2.1, 6.07, 26.26], [4.2, 4.85, 28.13], [2.07, 6.1, 28.82], [2.18, 3.69, 30.6], [0.16, 4.63, 32.68], [2.27, 5.15, 33.76], [2.1, 8.49, 6.63], [4.2, 9.7, 6.97], [0.0, 7.28, 9.08], [2.1, 8.49, 11.05], [0.0, 9.7, 11.77], [2.1, 8.49, 13.64], [0.0, 9.7, 14.36], [4.2, 7.28, 16.33], [2.1, 8.49, 18.3], [0.0, 9.7, 19.02], [2.1, 8.49, 20.89], [0.0, 9.7, 21.61], [4.2, 7.28, 23.58], [2.1, 8.49, 25.54], [0.0, 9.7, 26.26], [2.1, 8.49, 28.13], [4.2, 9.69, 28.89], [4.06, 7.2, 30.9], [1.82, 8.26, 32.93], [3.89, 9.42, 33.62], [4.2, 12.13, 6.63], [2.1, 13.34, 6.97], [2.1, 10.92, 9.08], [4.2, 12.13, 11.05], [2.1, 13.34, 11.77], [4.2, 12.13, 13.64], [2.1, 13.34, 14.36], [2.1, 10.92, 16.33], [4.2, 12.13, 18.3], [2.1, 13.34, 19.02], [4.2, 12.13, 20.89], [2.1, 13.34, 21.61], [2.1, 10.92, 23.58], [4.2, 12.13, 25.54], [2.1, 13.34, 26.26], [4.2, 12.13, 28.13], [2.08, 13.34, 28.91], [2.11, 10.83, 30.95], [0.07, 12.02, 32.97], [2.27, 13.41, 33.65], [2.1, 15.77, 6.63], [4.2, 16.98, 6.97], [0.0, 14.56, 9.08], [2.1, 15.77, 11.05], [4.2, 16.98, 11.77], [2.1, 15.77, 13.64], [4.2, 16.98, 14.36], [4.2, 14.56, 16.33], [2.1, 15.77, 18.3], [4.2, 16.98, 19.02], [2.1, 15.77, 20.89], [4.2, 16.98, 21.61], [4.2, 14.56, 23.58], [2.1, 15.77, 25.54], [4.2, 16.98, 26.26], [2.1, 15.77, 28.13], [4.2, 16.98, 28.91], [4.11, 14.54, 30.95], [1.81, 15.94, 33.03], [3.75, 17.45, 33.64], [4.2, 19.41, 6.63], [2.1, 20.62, 6.97], [2.1, 18.2, 9.08], [4.2, 19.41, 11.05], [2.1, 20.62, 11.77], [4.2, 19.41, 13.64], [2.1, 20.62, 14.36], [2.1, 18.2, 16.33], [4.2, 19.41, 18.3], [2.1, 20.62, 19.02], [4.2, 19.41, 20.89], [2.1, 20.62, 21.61], [2.1, 18.2, 23.58], [4.2, 19.41, 25.54], [2.1, 20.62, 26.26], [4.2, 19.41, 28.13], [2.12, 20.6, 28.8], [2.08, 18.28, 30.87], [0.04, 19.74, 32.94], [2.19, 21.07, 33.29], [1.83, 14.41, 47.11], [3.93, 13.58, 47.19], [1.78, 12.23, 46.55], [3.91, 15.73, 46.28], [3.04, 13.5, 44.99], [0.98, 14.38, 45.0], [3.07, 15.73, 44.18], [0.93, 12.25, 44.09], [1.8, 14.42, 42.82], [3.87, 13.55, 42.77], [1.77, 12.2, 41.96], [3.91, 15.68, 41.9], [3.04, 13.49, 40.6], [0.98, 14.38, 40.55], [3.09, 15.72, 39.74], [0.95, 12.23, 39.69], [1.81, 14.41, 38.41], [3.88, 13.53, 38.34], [1.77, 12.2, 37.52], [3.92, 15.66, 37.49], [3.03, 13.5, 36.19], [0.95, 14.33, 36.05], [3.03, 15.63, 35.33], [0.9, 12.19, 35.28], [1.83, 10.04, 47.11], [3.93, 9.21, 47.19], [1.78, 7.87, 46.55], [3.91, 11.36, 46.28], [3.04, 9.13, 44.99], [0.98, 10.01, 45.0], [3.07, 11.36, 44.18], [0.93, 7.88, 44.09], [1.8, 10.06, 42.82], [3.87, 9.18, 42.77], [1.77, 7.83, 41.96], [3.91, 11.31, 41.9], [3.04, 9.13, 40.6], [0.98, 10.01, 40.55], [3.08, 11.36, 39.74], [0.95, 7.86, 39.67], [1.83, 10.06, 38.39], [3.89, 9.19, 38.34], [1.78, 7.84, 37.49], [3.91, 11.33, 37.46], [3.07, 9.18, 36.18], [1.0, 10.03, 36.05], [3.0, 11.35, 35.3], [0.95, 7.89, 35.23], [1.83, 5.67, 47.11], [3.93, 4.84, 47.19], [1.78, 3.5, 46.55], [3.91, 7.0, 46.28], [3.04, 4.76, 44.99], [0.98, 5.64, 45.0], [3.07, 6.99, 44.18], [0.93, 3.51, 44.09], [1.8, 5.69, 42.82], [3.87, 4.81, 42.77], [1.77, 3.47, 41.96], [3.91, 6.95, 41.9], [3.04, 4.76, 40.6], [0.98, 5.65, 40.55], [3.08, 6.99, 39.73], [0.93, 3.5, 39.66], [1.79, 5.7, 38.37], [3.86, 4.81, 38.3], [1.73, 3.46, 37.46], [3.92, 6.98, 37.45], [2.97, 4.81, 36.15], [0.91, 5.68, 36.02], [3.07, 7.07, 35.3], [0.81, 3.52, 35.16], [1.83, 1.31, 47.11], [3.93, 0.48, 47.19], [1.78, 20.97, 46.55], [3.91, 2.63, 46.28], [3.04, 0.39, 44.99], [0.98, 1.27, 45.0], [3.07, 2.63, 44.18], [0.93, 20.98, 44.09], [1.8, 1.32, 42.82], [3.87, 0.44, 42.77], [1.77, 20.93, 41.96], [3.91, 2.58, 41.9], [3.04, 0.39, 40.6], [0.98, 1.28, 40.55], [3.07, 2.62, 39.71], [0.94, 20.97, 39.67], [1.79, 1.33, 38.35], [3.86, 0.45, 38.29], [1.73, 20.92, 37.49], [3.88, 2.58, 37.39], [2.98, 0.37, 36.15], [0.89, 1.23, 35.83], [2.91, 2.61, 35.29], [0.85, 20.79, 35.25], [1.83, 18.78, 47.11], [3.93, 17.95, 47.19], [1.78, 16.6, 46.55], [3.91, 20.1, 46.28], [3.04, 17.86, 44.99], [0.98, 18.74, 45.0], [3.07, 20.09, 44.18], [0.93, 16.61, 44.09], [1.8, 18.79, 42.82], [3.87, 17.91, 42.77], [1.77, 16.57, 41.96], [3.91, 20.05, 41.9], [3.04, 17.86, 40.6], [0.98, 18.75, 40.55], [3.08, 20.1, 39.73], [0.95, 16.6, 39.69], [1.82, 18.78, 38.39], [3.88, 17.9, 38.34], [1.77, 16.53, 37.52], [3.9, 20.03, 37.46], [3.06, 17.81, 36.2], [0.98, 18.65, 36.03], [2.97, 19.97, 35.38], [0.93, 16.46, 35.31]], "largest_force_eV_per_A": 0.027}, "run_times": ["structure search with the learned potential PET-MAD and D3 (240 atoms): 328 s on 16 vCPUs (AMD EPYC).", "r²SCAN+rVV10 potentials and edges of a bulk crystal in our DFT code (5 atoms): 5 s on 16 vCPUs (AMD EPYC).", "HSE06 band edges of a bulk crystal in our DFT code (5 atoms): 7 s on 16 vCPUs (AMD EPYC).", "r²SCAN+rVV10 relaxation of a slab in our DFT code, 3 runs (120 to 240 atoms): 128 to 2,131 s each on 16 vCPUs (AMD EPYC).", "r²SCAN+rVV10 single point of a slab in our DFT code (240 atoms): 465 s on 60 vCPUs (AMD EPYC).", "r²SCAN+rVV10 single point of a slab in our DFT code, 2 runs (120 atoms): 154 to 355 s each on 16 vCPUs (AMD EPYC)."]}